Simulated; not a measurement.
{"formula": "Bi7Nb3O18", "space_group": "P1", "property": "effective masses", "method": {"name": "r²SCAN without spin–orbit coupling or phonons, as the bare bands' conductivity masses, averaged over each edge's carriers at 300 K", "program": "The DFT code and BoltzTraP2 26.3.1", "known_error": "We have no test on bands as narrow as its holes', whose masses depend strongly on the functional, and whose real carriers often hop as small polarons, while in our tests the electrons' masses of 12 semiconductors were 8% off HSE06's."}, "notes": ["A carrier's mass is the harmonic mean over directions.", "The distance to the next band is the least at one k-point, among the states within 0.1 eV of the edge.", "A density-of-states mass gives the effective density of states at 300 K, and can lie under the conductivity mass where a band isn't parabolic.", "Values are capped at 50 mₑ. A heavier mass is only rough, and the interpolation's noise can make it far too light.", "Coordinates of k are in the reciprocal axes of the conventional cell."], "values": {"electron_mass_mₑ": 2.6, "electron_masses_by_direction_mₑ": {"along b": 0.88, "at 26° from [101]": "over 50", "at 26° from [1−1−1]": "over 50"}, "electron_density_of_states_mass_mₑ": 4.5, "effective_density_of_conduction_states_at_300_K_per_cm3": 2.4e+20, "conduction_bottom_at": "zone-boundary point k = (0.5, 0, −0.5)", "distance_to_the_next_conduction_band_eV": 0.29, "hole_mass_mₑ": 7.6, "hole_masses_by_direction_mₑ": {"along a": 2.8, "at 25° from [011]": 44, "at 18° from [01−1]": "over 50"}, "hole_density_of_states_mass_mₑ": 6.2, "effective_density_of_valence_states_at_300_K_per_cm3": 3.9e+20, "valence_top_at": "zone-boundary point k = (0, 0.5, −0.5)", "distance_to_the_next_valence_band_eV": 0.04}, "structure": {"cell": {"a": 6.668, "b": 7.623, "c": 16.656, "alpha": 103.24, "beta": 94.14, "gamma": 89.88}, "sites": [["Bi", "1a", 0, 0, 0], ["Bi", "1a", 0.0015, 0.4763, 0.9748], ["Bi", "1a", 0.1232, 0.5371, 0.6171], ["Bi", "1a", 0.1406, 0.034, 0.585], ["Bi", "1a", 0.2925, 0.9032, 0.7952], ["Bi", "1a", 0.3558, 0.3866, 0.7932], ["Bi", "1a", 0.4653, 0.7543, 0.0148], ["Bi", "1a", 0.4717, 0.2506, 0.0156], ["Bi", "1a", 0.6207, 0.8027, 0.6151], ["Bi", "1a", 0.6341, 0.2884, 0.5858], ["Bi", "1a", 0.6558, 0.0942, 0.1995], ["Bi", "1a", 0.7116, 0.5876, 0.1878], ["Bi", "1a", 0.9094, 0.7052, 0.4107], ["Bi", "1a", 0.9807, 0.2176, 0.4032], ["Nb", "1a", 0.1827, 0.8373, 0.1869], ["Nb", "1a", 0.1871, 0.3336, 0.1899], ["Nb", "1a", 0.4289, 0.4612, 0.4153], ["Nb", "1a", 0.4283, 0.9552, 0.409], ["Nb", "1a", 0.828, 0.6408, 0.7931], ["Nb", "1a", 0.832, 0.1337, 0.7889], ["O", "1a", 0.1171, 0.5028, 0.4337], ["O", "1a", 0.1224, 0.9274, 0.4429], ["O", "1a", 0.1278, 0.5774, 0.7581], ["O", "1a", 0.1327, 0.1736, 0.7752], ["O", "1a", 0.1322, 0.5953, 0.1989], ["O", "1a", 0.1592, 0.312, 0.0578], ["O", "1a", 0.1628, 0.7367, 0.0595], ["O", "1a", 0.2405, 0.0745, 0.1568], ["O", "1a", 0.2865, 0.8257, 0.6622], ["O", "1a", 0.3016, 0.9282, 0.2965], ["O", "1a", 0.3054, 0.9779, 0.9635], ["O", "1a", 0.3088, 0.3613, 0.2959], ["O", "1a", 0.3125, 0.4678, 0.9316], ["O", "1a", 0.3326, 0.3179, 0.644], ["O", "1a", 0.3511, 0.217, 0.4355], ["O", "1a", 0.4593, 0.9723, 0.5348], ["O", "1a", 0.4656, 0.6941, 0.39], ["O", "1a", 0.4696, 0.562, 0.5333], ["O", "1a", 0.4891, 0.3628, 0.1545], ["O", "1a", 0.4911, 0.7858, 0.1557], ["O", "1a", 0.5519, 0.0939, 0.8005], ["O", "1a", 0.5569, 0.6995, 0.7945], ["O", "1a", 0.6403, 0.0342, 0.0708], ["O", "1a", 0.6926, 1.0045, 0.3986], ["O", "1a", 0.6964, 0.3936, 0.3994], ["O", "1a", 0.7347, 0.5231, 0.0625], ["O", "1a", 0.7759, 0.1363, 0.6702], ["O", "1a", 0.7879, 0.5348, 0.6638], ["O", "1a", 0.8018, 0.4079, 0.8187], ["O", "1a", 0.8816, 0.7772, 0.5374], ["O", "1a", 0.8963, 0.8797, 0.7609], ["O", "1a", 0.9068, 0.1592, 0.9102], ["O", "1a", 0.9094, 0.8968, 0.1963], ["O", "1a", 0.9101, 0.2941, 0.2004], ["O", "1a", 0.9254, 0.7499, 0.9043], ["O", "1a", 0.9693, 0.2602, 0.5312]], "relaxed_in": "r²SCAN", "starting_structure": "a guess, made by putting other elements into another crystal's structure, and relaxing or resizing it with learned potentials"}, "ground_state": {"method": "r²SCAN", "program": "dft", "energy_above_hull_meV_per_atom": 1, "magnetic_order": "none"}, "notes_on_the_results": {"notes": ["Electrons, whose edge lies at the zone-boundary point k = (0.5, 0, −0.5): 0.88 mₑ along b, 58 at 26° from [101] and 120 at 26° from [1−1−1], with a harmonic mean of 2.59. Their density-of-states mass, with all bands and valleys, is 4.48 mₑ. At the edge's own wavevector, the next band lies 0.34 eV higher. Among the states within 0.1 eV of the edge, that vertical distance falls to about 0.29 eV.", "Holes, whose edge lies at the zone-boundary point k = (0, 0.5, −0.5): 2.81 mₑ along a, 43.9 at 25° from [011] and 64 at 18° from [01−1], with a harmonic mean of 7.60. Their density-of-states mass, with all bands and valleys, is 6.18 mₑ. At the edge's own wavevector, the next band lies 0.19 eV lower. Among the states within 0.1 eV of the edge, that vertical distance falls to about 0.04 eV.", "The remaining notes are on the crystal's structure and ground state.", "Without spin–orbit coupling, a wide gap in r²SCAN of an oxide of Bi is typically within about 10% of the measured edge of absorption."]}, "run_times": {"this_property": ["r²SCAN single point with band energies, 5 runs (56 atoms, 12 k-points): from 77 s (bands at 38 k-points) to 6.0 min (bands at 288 k-points) on 16 vCPUs (AMD EPYC), summing to 23 min.", "BoltzTraP2, band interpolation and Boltzmann transport (56 atoms, 8 bands, 558 irreducible k-points): 4 s on 4 vCPUs (AMD EPYC).", "Together these used 6.2 vCPU-hours."]}}